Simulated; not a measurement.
{"material": "Ibam Ba₂ZnAs₂(110) on P4₂/mnm MgF₂(110)", "family": "junctions of semiconductors and insulators", "design": {"substrate": "MgF2", "film": "Ba2ZnAs2", "fit": 1}, "method": "One abrupt interface between two stoichiometric slabs in vacuum, at 0 K, with the film strained to the substrate. Indices are on the axes of each space group's standard setting. Each crystal was relaxed beforehand in r²SCAN+rVV10 in VASP. The learned potential PET-MAD ranked its faces and endings, and with D3 chose the arrangement, and but for magnetic metals and some other magnets set the film's thinning and inner displacements and each slab's far face, which DFT holds as they are. r²SCAN+rVV10 in our DFT code (PAW, 480 eV, dipole correction) relaxed up to 6 Å on each side of the interface, and the same atoms of each slab alone, for up to three pairs of endings. The values are those of the pair with the highest work of separation less the cost of its two cuts, which is the potential's less what the bare slabs gain in DFT. Band edges are those of the unstrained bulk crystals in HSE06, plus any spin–orbit shift from r²SCAN in VASP, lined up by the atoms' potentials in each slab's middle, and followed to the interface along any field there.", "check_against_measurements": {"summary": "The valence offsets were compared with published measurements on 103 pairs, whatever face was measured, and the conduction offsets on 40, many of them derived from measured gaps. They were 0.91 and 0.93 eV off (root mean square). Half of the valence offsets were within 0.38 eV, but 19 missed by over 1 eV, and the worst by 3.9 eV. Sorted afterwards, those with a face that is said to be made neutral by a partly filled plane, or with a warning of a field, did no better than predicting no change, and those with a gap of over 6 eV were about 1.2 eV off. The work and the dipole are unchecked. About a fifth of the library was added after this comparison: most of its magnets, ordered alloys and semimetals, every crystal of over 24 atoms, and those with Pr, Nd or a noble gas.", "properties": {"valence offset": {"bar": "missed, with a mean error in a change of 0.92 eV, against a bar of 0.35 and 1.76 for predicting no change", "least_change_taken_as_resolved": "0.95 eV"}, "conduction offset": {"bar": "missed, with a mean error in a change of 0.70 eV, against a bar of 0.35 and 1.42 for predicting no change", "least_change_taken_as_resolved": "0.95 eV"}}}, "known_limit": "Our DFT code often warns that a k-mesh, which is shifted off Γ, lacks the crystal's symmetry. For 107 bulk crystals with that warning, the HSE06 gaps were within 0.1 eV of VASP's. Its effect on the slabs is untested.", "warnings": ["Nothing tests how far the two crystals would react in time, or whether this interface could be grown. Other faces, endings or oxygen contents can give very different values."], "substrate": {"formula": "MgF2", "space_group": "P4_2/mnm", "lattice_lengths_A": [4.586, 4.586, 3.027], "face": "(110)", "cells_in_the_ending": 1, "outer_planes_before_relaxing": "F, Mg₂F₂ at 1.3 Å, F at 2.6 Å", "on_the_relaxed_bare_face": "each element's outermost atom lies at a depth of 0.0 Å for F and 1.1 Å for Mg", "hse06_gap_eV": 9.63, "r2scan_rvv10_gap_without_spin_orbit_coupling_eV": 8.14, "spin_orbit_coupling_included": false, "bare_ionisation_energy_eV": 11.38, "bare_electron_affinity_eV": 1.75}, "film": {"formula": "Ba2ZnAs2", "space_group": "Ibam", "lattice_lengths_A": [6.881, 13.437, 6.543], "face": "(110)", "cells_in_the_ending": 1, "outer_planes_before_relaxing": "Ba, As at 0.8 Å, Ba at 1.7 Å, As at 2.1 Å", "on_the_relaxed_bare_face": "each element's outermost atom lies at a depth of 0.0 Å for Ba, 0.7 Å for As and 2.6 Å for Zn", "note": "The lattice lengths are the unstrained crystal's, and the bare levels the strained film's.", "hse06_gap_eV": 1.12, "r2scan_rvv10_gap_without_spin_orbit_coupling_eV": 0.87, "spin_orbit_coupling_included": true, "bare_ionisation_energy_eV": 2.51, "bare_electron_affinity_eV": 1.39}, "fit": "2 cells of Ba₂ZnAs₂(110) on 5 of MgF₂(110), with [001] along [1-10], in 98.2 Å² and 260 atoms; the film is strained by +0.2% and −0.9% in the plane and +0.3% along its normal", "values": {"valence_offset_eV": 8.09, "conduction_offset_eV": -0.43, "work_of_separation_J_per_m2": 0.34, "shortest_distance_across_A": 2.65, "interface_dipole_eV": -0.78, "alignment": "straddling (type I), with the lower conduction edge in Ba₂ZnAs₂ and the higher valence edge in Ba₂ZnAs₂"}, "standard_errors": {}, "definitions": {"valence_offset_eV": "The film's valence edge less the substrate's.", "conduction_offset_eV": "The film's conduction edge less the substrate's.", "work_of_separation_J_per_m2": "The energy to part the interface into two relaxed slabs, with the film still strained.", "shortest_distance_across_A": "The shortest distance between an atom of the substrate and one of the film.", "interface_dipole_eV": "How far joining raises the film's levels against the substrate's, from where a common vacuum level puts them."}, "search": ["the learned potential PET-MAD, with D3's dispersion, relaxed 32 placings, and has a work of separation of 0.49 J/m² for this one", "MgF₂ ends, before relaxing and in one cell of its face, in F, Mg₂F₂ at 1.3 Å, F at 2.6 Å", "Ba₂ZnAs₂ ends, before relaxing and in one cell of its face, in Ba, As at 0.8 Å, Ba at 1.7 Å, As at 2.1 Å"], "other_endings": [], "bonding": "shortest distance across 2.65 Å (Ba–F, the film's atom first); contacts within 1.17 times their covalent radii and 0.7 Å of both atoms' shortest: Ba–F 3.1 per nm² at 2.65–2.76 Å", "structure": {"cell_A": [[0.0, 6.486, 0.0], [-15.133, 0.0, 0.0], [0.0, 0.0, 57.6]], "symbols": "F Mg Mg F F F F Mg Mg F F F F Mg Mg F F F F Mg Mg F F F F Mg Mg F F F F Mg Mg F F F F Mg Mg F F F F Mg Mg F F F F Mg Mg F F F F Mg Mg F F F F Mg Mg F F F F Mg Mg F F F F Mg Mg F F F F Mg Mg F F F F Mg Mg F F F F Mg Mg F F F F Mg Mg F F F F Mg Mg F F F F Mg Mg F F F F Mg Mg F F F F Mg Mg F F F F Mg Mg F F F F Mg Mg F F F F Mg Mg F F F F Mg Mg F F F F Mg Mg F F F F Mg Mg F F F F Mg Mg F F F F Mg Mg F F F F Mg Mg F F F Ba As Ba As Zn Zn As Ba As Ba Ba As Ba As Zn Zn As Ba As Ba Ba As Ba As Zn Zn As Ba As Ba Ba As Ba As Zn Zn As Ba As Ba Ba As Ba As Zn Zn As Ba As Ba Ba As Ba As Zn Zn As Ba As Ba Ba As Ba As Zn Zn As Ba As Ba Ba As Ba As Zn Zn As Ba As Ba", "substrate_atoms": 180, "positions_from_the_learned_potential_A": [[-12.11, 0.01, 6.56], [-12.1, 3.24, 7.96], [-10.6, 0.0, 7.71], [-10.59, 2.02, 7.75], [-10.59, 4.47, 7.74], [-12.11, 6.48, 9.11], [-12.11, 3.25, 9.87], [-12.11, 0.0, 11.08], [-10.59, 3.24, 11.17], [-10.59, 5.2, 11.12], [-10.59, 1.29, 11.12], [-12.11, 3.24, 12.42], [-12.11, 0.0, 13.1], [-12.11, 3.24, 14.38], [-10.59, 0.0, 14.38], [-10.59, 1.96, 14.38], [-10.59, 4.52, 14.38], [-12.11, 0.0, 15.66], [-12.11, 3.24, 16.34], [-12.11, 0.0, 17.62], [-10.59, 3.24, 17.62], [-10.59, 5.21, 17.62], [-10.59, 1.28, 17.62], [-12.11, 3.24, 18.9], [-12.11, 0.0, 19.59], [-12.1, 3.24, 20.86], [-10.59, 0.0, 20.8], [-10.59, 1.96, 20.92], [-10.59, 4.53, 20.91], [-12.11, 0.0, 22.14], [-12.08, 3.23, 22.88], [-12.1, 6.41, 24.03], [-10.58, 3.23, 24.25], [-10.56, 5.24, 24.28], [-10.62, 1.22, 24.24], [-12.14, 3.17, 25.4], [-9.08, 0.01, 6.56], [-9.08, 3.24, 7.96], [-7.57, 0.0, 7.71], [-7.56, 2.02, 7.75], [-7.56, 4.47, 7.74], [-9.08, 6.48, 9.11], [-9.08, 3.25, 9.87], [-9.08, 0.0, 11.08], [-7.57, 3.24, 11.17], [-7.57, 5.2, 11.12], [-7.57, 1.29, 11.12], [-9.08, 3.24, 12.42], [-9.08, 0.0, 13.1], [-9.08, 3.24, 14.38], [-7.57, 0.0, 14.38], [-7.57, 1.96, 14.38], [-7.57, 4.52, 14.38], [-9.08, 0.0, 15.66], [-9.08, 3.24, 16.34], [-9.08, 0.0, 17.62], [-7.57, 3.24, 17.62], [-7.57, 5.21, 17.62], [-7.57, 1.28, 17.62], [-9.08, 3.24, 18.9], [-9.08, 0.0, 19.59], [-9.08, 3.25, 20.87], [-7.57, 0.0, 20.8], [-7.57, 1.96, 20.93], [-7.57, 4.54, 20.92], [-9.08, 6.48, 22.13], [-9.08, 3.28, 22.9], [-9.08, 0.03, 24.01], [-7.59, 3.3, 24.24], [-7.56, 5.33, 24.31], [-7.59, 1.3, 24.24], [-9.09, 3.2, 25.48], [-6.06, 0.01, 6.56], [-6.05, 3.24, 7.96], [-4.54, 0.0, 7.71], [-4.54, 2.02, 7.75], [-4.54, 4.47, 7.74], [-6.06, 6.48, 9.11], [-6.05, 3.25, 9.87], [-6.05, 0.0, 11.08], [-4.54, 3.24, 11.17], [-4.54, 5.2, 11.12], [-4.54, 1.29, 11.12], [-6.05, 3.24, 12.42], [-6.05, 0.0, 13.1], [-6.05, 3.24, 14.38], [-4.54, 0.0, 14.38], [-4.54, 1.96, 14.38], [-4.54, 4.52, 14.38], [-6.05, 0.0, 15.66], [-6.05, 3.24, 16.34], [-6.05, 0.0, 17.62], [-4.54, 3.24, 17.62], [-4.54, 5.21, 17.62], [-4.54, 1.28, 17.62], [-6.05, 3.24, 18.9], [-6.05, 0.0, 19.59], [-6.05, 3.25, 20.87], [-4.54, 0.01, 20.8], [-4.54, 1.96, 20.92], [-4.54, 4.53, 20.92], [-6.05, 0.01, 22.14], [-6.06, 3.26, 22.89], [-6.06, 0.13, 24.02], [-4.53, 3.3, 24.21], [-4.56, 5.34, 24.31], [-4.52, 1.3, 24.27], [-6.06, 3.44, 25.39], [-3.03, 0.01, 6.56], [-3.02, 3.24, 7.96], [-1.52, 0.0, 7.71], [-1.51, 2.02, 7.75], [-1.51, 4.47, 7.74], [-3.03, 6.48, 9.11], [-3.03, 3.25, 9.87], [-3.03, 0.0, 11.08], [-1.51, 3.24, 11.17], [-1.51, 5.2, 11.12], [-1.51, 1.29, 11.12], [-3.03, 3.24, 12.42], [-3.03, 0.0, 13.1], [-3.03, 3.24, 14.38], [-1.51, 0.0, 14.38], [-1.51, 1.96, 14.38], [-1.51, 4.52, 14.38], [-3.03, 0.0, 15.66], [-3.03, 3.24, 16.34], [-3.03, 0.0, 17.62], [-1.51, 3.24, 17.62], [-1.51, 5.21, 17.62], [-1.51, 1.28, 17.62], [-3.03, 3.24, 18.9], [-3.03, 0.0, 19.59], [-3.02, 3.25, 20.88], [-1.51, 0.0, 20.81], [-1.52, 1.96, 20.91], [-1.51, 4.54, 20.92], [-3.03, 0.01, 22.14], [-3.01, 3.24, 22.9], [-3.02, 0.03, 24.02], [-1.52, 3.24, 24.3], [-1.52, 5.25, 24.23], [-1.5, 1.23, 24.32], [-3.05, 3.39, 25.46], [-0.0, 0.01, 6.56], [-15.13, 3.24, 7.96], [-13.62, 0.0, 7.71], [-13.62, 2.02, 7.75], [-13.62, 4.47, 7.74], [-0.0, 6.48, 9.11], [-0.0, 3.25, 9.87], [-15.13, 0.0, 11.08], [-13.62, 3.24, 11.17], [-13.62, 5.2, 11.12], [-13.62, 1.29, 11.12], [0.0, 3.24, 12.42], [0.0, 0.0, 13.1], [0.0, 3.24, 14.38], [-13.62, 0.0, 14.38], [-13.62, 1.96, 14.38], [-13.62, 4.52, 14.38], [0.0, 0.0, 15.66], [0.0, 3.24, 16.34], [0.0, 0.0, 17.62], [-13.62, 3.24, 17.62], [-13.62, 5.21, 17.62], [-13.62, 1.28, 17.62], [0.0, 3.24, 18.9], [0.0, 0.0, 19.59], [-0.01, 3.24, 20.87], [-13.62, 0.0, 20.81], [-13.62, 1.96, 20.92], [-13.62, 4.53, 20.93], [-15.13, 0.02, 22.15], [-0.03, 3.2, 22.89], [-15.13, 6.45, 24.05], [-13.62, 3.23, 24.12], [-13.63, 5.21, 24.19], [-13.6, 1.18, 24.36], [-15.07, 3.17, 25.43], [-5.21, 1.93, 51.04], [-5.21, 5.17, 50.37], [-2.03, 5.17, 49.5], [-2.75, 1.92, 49.06], [-4.62, 3.6, 48.44], [-4.62, 0.25, 48.44], [-14.1, 5.16, 47.98], [-14.88, 1.93, 47.6], [-3.93, 5.17, 46.58], [-3.87, 1.92, 45.79], [-0.89, 5.18, 45.1], [-0.81, 1.92, 44.27], [-5.09, 5.16, 43.39], [-5.82, 1.95, 42.95], [-0.17, 0.31, 42.36], [-0.16, 3.54, 42.38], [-2.07, 5.15, 41.79], [-2.8, 1.93, 41.35], [-14.65, 1.94, 40.47], [-14.58, 5.16, 39.64], [-4.03, 5.18, 38.95], [-3.96, 1.92, 38.13], [-0.67, 1.92, 37.25], [-1.4, 5.19, 36.81], [-3.32, 0.31, 36.22], [-3.3, 3.54, 36.24], [-5.22, 5.15, 35.64], [-5.95, 1.93, 35.21], [-2.66, 1.94, 34.32], [-2.59, 5.16, 33.5], [-14.74, 1.94, 32.81], [-14.65, 5.27, 32.05], [-3.79, 1.85, 30.99], [-4.55, 5.06, 30.7], [-6.5, 0.26, 30.14], [-6.49, 3.38, 30.19], [-0.76, 2.05, 29.67], [-1.45, 5.23, 29.13], [-5.83, 1.73, 28.28], [-5.68, 4.91, 27.57], [-12.77, 5.17, 51.04], [-12.77, 1.93, 50.37], [-9.6, 1.92, 49.5], [-10.32, 5.17, 49.06], [-12.19, 0.36, 48.44], [-12.19, 3.49, 48.44], [-6.54, 1.92, 47.98], [-7.31, 5.17, 47.6], [-11.49, 1.92, 46.58], [-11.43, 5.16, 45.79], [-8.45, 1.94, 45.1], [-8.38, 5.16, 44.27], [-12.66, 1.92, 43.39], [-13.39, 5.19, 42.95], [-7.74, 3.55, 42.36], [-7.72, 0.3, 42.38], [-9.64, 1.91, 41.79], [-10.37, 5.18, 41.35], [-7.09, 5.18, 40.47], [-7.01, 1.92, 39.64], [-11.6, 1.94, 38.95], [-11.52, 5.16, 38.13], [-8.24, 5.16, 37.25], [-8.97, 1.95, 36.81], [-10.88, 3.55, 36.22], [-10.87, 0.3, 36.24], [-12.78, 1.91, 35.64], [-13.51, 5.18, 35.21], [-10.23, 5.18, 34.32], [-10.16, 1.92, 33.5], [-7.17, 5.18, 32.81], [-7.14, 1.84, 32.06], [-11.28, 5.26, 30.89], [-12.05, 2.04, 30.62], [-13.98, 3.71, 30.19], [-13.98, 0.4, 30.13], [-8.3, 5.06, 29.5], [-9.01, 1.93, 28.76], [-13.47, 5.37, 28.22], [-13.5, 2.19, 27.48]], "relaxed_positions_A": [[-12.11, 0.01, 6.56], [-12.1, 3.24, 7.96], [-10.6, 0.0, 7.71], [-10.59, 2.02, 7.75], [-10.59, 4.47, 7.74], [-12.11, 6.48, 9.11], [-12.11, 3.25, 9.87], [-12.11, 0.0, 11.08], [-10.59, 3.24, 11.17], [-10.59, 5.2, 11.12], [-10.59, 1.29, 11.12], [-12.11, 3.24, 12.42], [-12.11, 0.0, 13.1], [-12.11, 3.24, 14.38], [-10.59, 0.0, 14.38], [-10.59, 1.96, 14.38], [-10.59, 4.52, 14.38], [-12.11, 0.0, 15.66], [-12.11, 3.24, 16.34], [-12.11, 0.0, 17.62], [-10.59, 3.24, 17.62], [-10.59, 5.21, 17.62], [-10.59, 1.28, 17.62], [-12.11, 3.24, 18.9], [-12.11, 0.0, 19.59], [-12.1, 3.24, 20.89], [-10.6, 0.0, 20.86], [-10.58, 1.96, 20.87], [-10.59, 4.53, 20.87], [-12.09, 0.0, 22.17], [-12.07, 3.21, 22.84], [-12.11, 6.4, 24.14], [-10.58, 3.22, 24.27], [-10.56, 5.21, 24.24], [-10.61, 1.2, 24.27], [-12.14, 3.17, 25.36], [-9.08, 0.01, 6.56], [-9.08, 3.24, 7.96], [-7.57, 0.0, 7.71], [-7.56, 2.02, 7.75], [-7.56, 4.47, 7.74], [-9.08, 6.48, 9.11], [-9.08, 3.25, 9.87], [-9.08, 0.0, 11.08], [-7.57, 3.24, 11.17], [-7.57, 5.2, 11.12], [-7.57, 1.29, 11.12], [-9.08, 3.24, 12.42], [-9.08, 0.0, 13.1], [-9.08, 3.24, 14.38], [-7.57, 0.0, 14.38], [-7.57, 1.96, 14.38], [-7.57, 4.52, 14.38], [-9.08, 0.0, 15.66], [-9.08, 3.24, 16.34], [-9.08, 0.0, 17.62], [-7.57, 3.24, 17.62], [-7.57, 5.21, 17.62], [-7.57, 1.28, 17.62], [-9.08, 3.24, 18.9], [-9.08, 0.0, 19.59], [-9.08, 3.25, 20.91], [-7.57, 0.01, 20.85], [-7.57, 1.96, 20.88], [-7.57, 4.53, 20.87], [-9.08, 6.48, 22.15], [-9.09, 3.28, 22.89], [-9.08, 0.01, 24.08], [-7.59, 3.28, 24.28], [-7.56, 5.31, 24.28], [-7.59, 1.3, 24.15], [-9.09, 3.15, 25.47], [-6.06, 0.01, 6.56], [-6.05, 3.24, 7.96], [-4.54, 0.0, 7.71], [-4.54, 2.02, 7.75], [-4.54, 4.47, 7.74], [-6.06, 6.48, 9.11], [-6.05, 3.25, 9.87], [-6.05, 0.0, 11.08], [-4.54, 3.24, 11.17], [-4.54, 5.2, 11.12], [-4.54, 1.29, 11.12], [-6.05, 3.24, 12.42], [-6.05, 0.0, 13.1], [-6.05, 3.24, 14.38], [-4.54, 0.0, 14.38], [-4.54, 1.96, 14.38], [-4.54, 4.52, 14.38], [-6.05, 0.0, 15.66], [-6.05, 3.24, 16.34], [-6.05, 0.0, 17.62], [-4.54, 3.24, 17.62], [-4.54, 5.21, 17.62], [-4.54, 1.28, 17.62], [-6.05, 3.24, 18.9], [-6.05, 0.0, 19.59], [-6.05, 3.25, 20.9], [-4.54, 0.01, 20.85], [-4.54, 1.97, 20.88], [-4.54, 4.53, 20.88], [-6.05, 0.0, 22.15], [-6.06, 3.29, 22.86], [-6.06, 0.12, 24.09], [-4.52, 3.3, 24.22], [-4.56, 5.34, 24.3], [-4.51, 1.32, 24.16], [-6.04, 3.43, 25.37], [-3.03, 0.01, 6.56], [-3.02, 3.24, 7.96], [-1.52, 0.0, 7.71], [-1.51, 2.02, 7.75], [-1.51, 4.47, 7.74], [-3.03, 6.48, 9.11], [-3.03, 3.25, 9.87], [-3.03, 0.0, 11.08], [-1.51, 3.24, 11.17], [-1.51, 5.2, 11.12], [-1.51, 1.29, 11.12], [-3.03, 3.24, 12.42], [-3.03, 0.0, 13.1], [-3.03, 3.24, 14.38], [-1.51, 0.0, 14.38], [-1.51, 1.96, 14.38], [-1.51, 4.52, 14.38], [-3.03, 0.0, 15.66], [-3.03, 3.24, 16.34], [-3.03, 0.0, 17.62], [-1.51, 3.24, 17.62], [-1.51, 5.21, 17.62], [-1.51, 1.28, 17.62], [-3.03, 3.24, 18.9], [-3.03, 0.0, 19.59], [-3.02, 3.25, 20.91], [-1.51, 0.0, 20.86], [-1.52, 1.96, 20.86], [-1.51, 4.53, 20.87], [-3.03, -0.0, 22.14], [-3.01, 3.28, 22.88], [-3.02, 0.04, 24.06], [-1.52, 3.25, 24.33], [-1.52, 5.26, 24.25], [-1.52, 1.25, 24.28], [-3.06, 3.4, 25.45], [-0.0, 0.01, 6.56], [-15.13, 3.24, 7.96], [-13.62, 0.0, 7.71], [-13.62, 2.02, 7.75], [-13.62, 4.47, 7.74], [-0.0, 6.48, 9.11], [-0.0, 3.25, 9.87], [-15.13, 0.0, 11.08], [-13.62, 3.24, 11.17], [-13.62, 5.2, 11.12], [-13.62, 1.29, 11.12], [0.0, 3.24, 12.42], [0.0, 0.0, 13.1], [0.0, 3.24, 14.38], [-13.62, 0.0, 14.38], [-13.62, 1.96, 14.38], [-13.62, 4.52, 14.38], [0.0, 0.0, 15.66], [0.0, 3.24, 16.34], [0.0, 0.0, 17.62], [-13.62, 3.24, 17.62], [-13.62, 5.21, 17.62], [-13.62, 1.28, 17.62], [0.0, 3.24, 18.9], [0.0, 0.0, 19.59], [-0.01, 3.24, 20.89], [-13.62, -0.0, 20.88], [-13.62, 1.96, 20.88], [-13.62, 4.52, 20.89], [-15.15, 0.03, 22.18], [-0.04, 3.21, 22.85], [-15.13, 6.46, 24.15], [-13.62, 3.23, 24.11], [-13.63, 5.19, 24.07], [-13.6, 1.2, 24.28], [-15.06, 3.16, 25.39], [-5.22, 1.9, 50.94], [-5.22, 5.14, 50.27], [-2.05, 5.14, 49.4], [-2.77, 1.9, 48.96], [-4.64, 3.57, 48.34], [-4.64, 0.22, 48.34], [-14.12, 5.14, 47.88], [-14.89, 1.9, 47.5], [-3.94, 5.14, 46.48], [-3.88, 1.89, 45.69], [-0.9, 5.15, 45.0], [-0.83, 1.89, 44.17], [-5.11, 5.14, 43.29], [-5.84, 1.92, 42.85], [-0.19, 0.28, 42.26], [-0.17, 3.52, 42.28], [-2.09, 5.12, 41.69], [-2.82, 1.91, 41.25], [-14.67, 1.91, 40.37], [-14.59, 5.14, 39.54], [-4.04, 5.15, 38.85], [-3.97, 1.89, 38.03], [-0.69, 1.89, 37.15], [-1.41, 5.17, 36.71], [-3.33, 0.28, 36.12], [-3.32, 3.52, 36.14], [-5.23, 5.12, 35.54], [-5.96, 1.91, 35.11], [-2.68, 1.91, 34.22], [-2.6, 5.14, 33.4], [-14.76, 1.91, 32.71], [-14.65, 5.25, 31.89], [-3.82, 1.83, 30.9], [-4.53, 5.03, 30.61], [-6.5, 0.21, 30.01], [-6.52, 3.38, 30.08], [-0.79, 2.03, 29.53], [-1.47, 5.24, 29.05], [-5.8, 1.67, 28.12], [-5.62, 4.9, 27.54], [-12.79, 5.14, 50.94], [-12.79, 1.9, 50.27], [-9.61, 1.9, 49.4], [-10.33, 5.14, 48.96], [-12.2, 0.33, 48.34], [-12.2, 3.47, 48.34], [-6.55, 1.89, 47.88], [-7.33, 5.14, 47.5], [-11.51, 1.9, 46.48], [-11.45, 5.14, 45.69], [-8.47, 1.91, 45.0], [-8.39, 5.14, 44.17], [-12.68, 1.89, 43.29], [-13.4, 5.17, 42.85], [-7.75, 3.53, 42.26], [-7.74, 0.27, 42.28], [-9.65, 1.88, 41.69], [-10.38, 5.15, 41.25], [-7.1, 5.15, 40.37], [-7.03, 1.89, 39.54], [-11.61, 1.91, 38.85], [-11.54, 5.14, 38.03], [-8.25, 5.14, 37.15], [-8.98, 1.92, 36.71], [-10.9, 3.53, 36.12], [-10.88, 0.27, 36.14], [-12.8, 1.88, 35.54], [-13.53, 5.15, 35.11], [-10.25, 5.15, 34.22], [-10.17, 1.89, 33.4], [-7.19, 5.15, 32.71], [-7.17, 1.81, 31.9], [-11.31, 5.24, 30.83], [-12.05, 2.03, 30.49], [-14.02, 3.65, 30.08], [-13.99, 0.4, 30.0], [-8.32, 5.05, 29.36], [-9.04, 1.88, 28.73], [-13.47, 5.4, 28.01], [-13.5, 2.13, 27.42]], "largest_force_eV_per_A": 0.066}, "run_times": ["structure search with the learned potential PET-MAD and D3 (260 atoms): 445 s on 16 vCPUs (AMD EPYC).", "r²SCAN+rVV10 potentials and edges of a bulk crystal in our DFT code, 2 runs (6 to 10 atoms): 3 to 11 s each on 16 vCPUs (AMD EPYC).", "HSE06 band edges of a bulk crystal in our DFT code, 2 runs (6 to 10 atoms): 5 to 13 s each on 16 vCPUs (AMD EPYC, Intel Xeon).", "r²SCAN+rVV10 relaxation of a slab in our DFT code, 3 runs (80 to 260 atoms): 129 to 2,575 s each on 16 vCPUs (AMD EPYC, Intel Xeon).", "r²SCAN+rVV10 single point of a slab in our DFT code, 3 runs (80 to 260 atoms): 61 to 582 s each on 16 vCPUs (AMD EPYC, Intel Xeon)."]}